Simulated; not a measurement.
{"subject": "Diffusion of Ag along the (10-12)[1-210] symmetric tilt boundary of Ru (hcp)", "series": ["Solutes and the host's own atoms diffusing along the (10-12)[1-210] symmetric tilt boundary of Ru (hcp), in which the moving element changes", "Diffusion of Ag along grain boundaries of Ru (hcp), in which the boundary changes", "Diffusion of Ag along the (10-12)[1-210] symmetric tilt boundary of metals, in which the host changes"], "method": "Plane-wave PAW r²SCAN, at a cutoff of 450 eV, with no spin–orbit coupling, zero-point energy, tunnelling or entropy. The periodic cell has 128 sites and one defect, 8.3 Å from its images. Its size is fixed, as are the atoms at its second boundary, 12.7 Å away. The perfect crystal's cell has 96 sites, and meshes that are about as dense. A learned potential proposed the defect's forms and the hops between them, some of several atoms at once, within about 4.5 Å of the boundary. An optimiser of ours then relaxed on r²SCAN's forces the forms that might be lowest, and the forms and saddles of the lowest routes, aiming at 0.03 eV/Å, on 6 k-points and with a Gaussian smearing of 0.25 eV. Those runs had no spin. It passed by those of the host's hops that the potential, corrected by the case's DFT results, put about 0.3 eV or more under their route's top. Hops in which atoms pass from site to site in a ring round the cell were left out. Each relaxed hop was traced from end to end, in steps that move no atom by more than about 1 Å, so a short one may have no points but its ends and its top. No frequencies were calculated. Each energy is a single point on 36 k-points, with a search for lower electronic states, extrapolated from a smearing of 0.15 eV. There the program solves a few k-points and interpolates to the rest, and the search's trials take a coarser mesh. The other methods are such single points on r²SCAN's deciding structures, on 36 k-points, scaled to their own volume of Ru: PBEsol (360 eV, lengths × 0.9954) and RPBE (360 eV, lengths × 1.0116). Lengths, charges and moments are r²SCAN's. A route is a chain of hops that carries Ag on without end, at least partly along the named direction, and its migration barrier is its highest point over that defect's lowest form. A guest and its vacancy or extra atom travel together, within about half the cell's width, so routes on which they part are left out. Each activation energy counts from the lowest state in its own cell, so where the boundary binds the mover it can have a higher one than the crystal and still carry more. An activation energy adds the cost of forming that defect from the lowest state of Ag in the same cell, with the host's atoms taken from or given to the perfect crystal.", "known_errors": "In random cases without a gap, a second search, twice as hard and on another potential, changed the easiest direction's value by 0.03 eV on average (2% of the mean value), and by over 0.1 eV in 4 of 32, and the other direction's by 0.02 eV on average (1% of the mean value), and by over 0.1 eV in 3 of 32. In tests, mostly of metals' grain boundaries, a new search in a cell of about twice the area changed the easiest direction's value by 0.15 eV on average (8% of the mean value), and by over 0.1 eV in 7 of 12, and the other direction's by 0.13 eV on average (6% of the mean value), and by over 0.1 eV in 3 of 11. One ordered boundary or interface at 0 K isn't a real one, which is more disordered and has many routes.", "lab_check": "This sort missed its lab check, of activation energies in metals. Differences between guests in one metal were off by 0.41 eV, or 148% of their measured size. Differences between metals' self-diffusion were off by 0.50 eV, or 54% of their measured size. Most guests' measurements are of the triple product, which includes segregation, and were compared with the route's top over the guest in the perfect crystal. The median of three of our higher-energy boundaries stood for a polycrystal. Each was taken in its easiest direction, though a real polycrystal needs the harder ones too.", "clean_boundary": {"method": "r²SCAN", "crystal": "hcp", "disorientation_deg": 84.59, "energy_J_m2": 0.97, "excess_volume_A": 0.09, "work_of_separation_J_m2": 5.69, "roomiest_hole_radius_A": 1.89, "roomiest_hole_radius_in_the_bulk_A": 1.89, "repeat_in_coincidence_cells": 1, "found_by": "A search of 2,447 trials on interatomic potentials, ranked by the learned PET-MAD, varied the grains' slide, the boundary's number of atoms and its repeat, at the crystal's composition. r²SCAN relaxed the lowest candidates, and this is the lowest of those that ended soundly, or the simplest that ties with it."}, "in_the_perfect_crystal": [{"defect": "Ag on a site", "searched": {"PET-MAD": {"starts": 5, "forms": 1}, "r²SCAN": {"forms": 1}}, "forms": [{"form": "A", "Ag": {"neighbours_A": {"Ru": [2.69, 2.7, 2.7, 2.7, 2.7, 2.7, 2.74, 2.74, 2.74, 2.74, 2.74, 2.74]}, "next_atom_beyond_those_A": 3.77, "Voronoi_volume_A3": 14.2, "from_the_nearest_Ru_site_A": 0.0, "Bader_charge_e": -0.12}, "over_the_lowest_form_eV": {"r²SCAN": 0.0}}], "lowest_form_over_the_lowest_state_of_Ag_here_eV": {"r²SCAN": 0.0, "PBEsol": 0.0, "RPBE": 0.0}}, {"defect": "Ag in place of Ru, with one Ru vacancy", "searched": {"PET-MAD": {"starts": 40, "forms": 11, "paths": 35}, "r²SCAN": {"forms": 4, "paths": 3, "further_tops_looked_at": 1}}, "forms": [{"form": "A", "Ag": {"neighbours_A": {"Ru": [2.65, 2.66, 2.69, 2.69, 2.72, 2.74, 2.74, 2.76, 2.77, 2.78, 2.78]}, "next_atom_beyond_those_A": 3.7, "Voronoi_volume_A3": 15.6, "from_the_nearest_Ru_site_A": 0.11, "Bader_charge_e": -0.11}, "emptiest_Ru_site_before_it_was_emptied": {"neighbours_A": {"Ru": [2.64, 2.64, 2.64, 2.64, 2.64, 2.64, 2.7, 2.7, 2.7, 2.7, 2.7, 2.7]}, "next_atom_beyond_those_A": 3.78, "Voronoi_volume_A3": 13.5}, "nearest_atom_to_that_site_now_A": 2.54, "Ag_to_that_A": 2.54, "over_the_lowest_form_eV": {"r²SCAN": 0.0}}, {"form": "B", "Ag": {"neighbours_A": {"Ru": [2.67, 2.67, 2.69, 2.69, 2.7, 2.71, 2.73, 2.73, 2.77, 2.78, 2.86]}, "next_atom_beyond_those_A": 3.69, "Voronoi_volume_A3": 15.5, "from_the_nearest_Ru_site_A": 0.09, "Bader_charge_e": -0.12}, "emptiest_Ru_site_before_it_was_emptied": {"neighbours_A": {"Ru": [2.64, 2.64, 2.64, 2.64, 2.64, 2.64, 2.7, 2.7, 2.7, 2.7, 2.7, 2.7]}, "next_atom_beyond_those_A": 3.78, "Voronoi_volume_A3": 13.5}, "nearest_atom_to_that_site_now_A": 2.61, "Ag_to_that_A": 2.61, "over_the_lowest_form_eV": {"r²SCAN": 0.02}}, {"form": "C", "Ag": {"neighbours_A": {"Ru": [2.69, 2.69, 2.7, 2.7, 2.7, 2.7, 2.74, 2.74, 2.74, 2.74, 2.75, 2.75]}, "next_atom_beyond_those_A": 3.77, "Voronoi_volume_A3": 14.2, "from_the_nearest_Ru_site_A": 0.0, "Bader_charge_e": -0.11}, "emptiest_Ru_site_before_it_was_emptied": {"neighbours_A": {"Ru": [2.64, 2.64, 2.64, 2.64, 2.64, 2.64, 2.7, 2.7, 2.7, 2.7, 2.7, 2.7]}, "next_atom_beyond_those_A": 3.78, "Voronoi_volume_A3": 13.5}, "nearest_atom_to_that_site_now_A": 2.61, "Ag_to_that_A": 4.68, "over_the_lowest_form_eV": {"r²SCAN": 0.35}}], "lowest_form_over_the_lowest_state_of_Ag_here_eV": {"r²SCAN": 2.43, "PBEsol": 2.66, "RPBE": 2.27}, "main_hops": [{"hop": 1, "between_forms": ["B", "B"], "atoms_that_move_A": [["Ag", 2.52]], "Ag_at_the_top": {"neighbours_A": {"Ru": [2.46, 2.51, 2.51, 2.6, 2.87, 2.87, 2.88, 2.88]}, "next_atom_beyond_those_A": 3.48, "Voronoi_volume_A3": 17.5, "Bader_charge_e": -0.04}, "top_over_its_two_ends_eV": {"r²SCAN": [1.4, 1.4]}, "top_over_the_lowest_form_eV": {"r²SCAN": 1.42}}, {"hop": 2, "between_forms": ["B", "B"], "atoms_that_move_A": [["Ru", 2.76]], "Ru_at_the_top": {"neighbours_A": {"Ru": [2.35, 2.47, 2.47, 2.79, 2.8, 2.8, 2.8], "Ag": [2.6]}, "next_atom_beyond_those_A": 3.45, "Voronoi_volume_A3": 16.8, "Bader_charge_e": 0.1}, "top_over_its_two_ends_eV": {"r²SCAN": [2.23, 2.23]}, "top_over_the_lowest_form_eV": {"r²SCAN": 2.25}}, {"hop": 3, "between_forms": ["B", "C"], "atoms_that_move_A": [["Ru", 2.63]], "Ru_at_the_top": {"neighbours_A": {"Ru": [2.4, 2.44, 2.44, 2.54, 2.8, 2.8, 2.83, 2.83]}, "next_atom_beyond_those_A": 3.46, "Voronoi_volume_A3": 16.8, "Bader_charge_e": 0.08}, "top_over_its_two_ends_eV": {"r²SCAN": [2.34, 2.01]}, "top_over_the_lowest_form_eV": {"r²SCAN": 2.36}}], "lowest_route_in_any_direction": {"hops_in_a_repeat": 5, "repeat_A": 2.7, "highest_hop": 3, "migration_barrier_eV": {"r²SCAN": 2.36, "PBEsol": 2.45, "RPBE": 2.17}}}, {"defect": "Ag as an interstitial, or on a site beside an interstitial Ru atom", "not_calculated": "The learned potential put this defect's forms, and any routes that it found, over 1 eV above another's."}], "at_the_boundary": [{"defect": "Ag on a site", "searched": {"PET-MAD": {"starts": 22, "forms": 6}, "r²SCAN": {"forms": 1}}, "forms": [{"form": "A", "Ag": {"height_A": 0.0, "neighbours_A": {"Ru": [2.61, 2.74, 2.74, 2.77, 2.78, 2.78, 2.78, 2.94, 2.94, 2.94, 2.94, 2.98, 2.99]}, "next_atom_beyond_those_A": 3.72, "Voronoi_volume_A3": 15.6, "from_the_nearest_Ru_site_A": 0.03, "Bader_charge_e": -0.07}, "over_the_lowest_form_eV": {"r²SCAN": 0.0}}], "lowest_form_over_the_lowest_state_of_Ag_here_eV": {"r²SCAN": 0.0, "PBEsol": 0.0, "RPBE": 0.0}}, {"defect": "Ag in place of Ru, with one Ru vacancy", "searched": {"PET-MAD": {"starts": 122, "forms": 101, "paths": 309}, "r²SCAN": {"forms": 18, "paths": 16, "further_tops_looked_at": 21}}, "forms": [{"form": "A", "Ag": {"height_A": 0.0, "neighbours_A": {"Ru": [2.74, 2.74, 2.79, 2.79, 2.8, 2.8, 2.85, 2.85, 2.85, 2.85, 2.97, 2.97]}, "next_atom_beyond_those_A": 3.63, "Voronoi_volume_A3": 16.4, "from_the_nearest_Ru_site_A": 0.18, "Bader_charge_e": -0.08}, "emptiest_Ru_site_before_it_was_emptied": {"height_A": 0.0, "neighbours_A": {"Ru": [2.53, 2.53, 2.53, 2.53, 2.59, 2.64, 2.64, 2.64, 2.64, 2.7, 2.7]}, "next_atom_beyond_those_A": 3.55, "Voronoi_volume_A3": 12.9}, "nearest_atom_to_that_site_now_A": 2.41, "Ag_to_that_A": 2.41, "over_the_lowest_form_eV": {"r²SCAN": 0.0}}, {"form": "B", "Ag": {"height_A": 0.0, "neighbours_A": {"Ru": [2.61, 2.76, 2.76, 2.77, 2.77, 2.78, 2.78, 2.92, 2.92, 2.92, 2.93, 2.94, 2.94]}, "next_atom_beyond_those_A": 3.72, "Voronoi_volume_A3": 15.6, "from_the_nearest_Ru_site_A": 0.03, "Bader_charge_e": -0.09}, "emptiest_Ru_site_before_it_was_emptied": {"height_A": 0.0, "neighbours_A": {"Ru": [2.53, 2.53, 2.53, 2.53, 2.59, 2.64, 2.64, 2.64, 2.64, 2.7, 2.7]}, "next_atom_beyond_those_A": 3.55, "Voronoi_volume_A3": 12.9}, "nearest_atom_to_that_site_now_A": 2.41, "Ag_to_that_A": 3.72, "over_the_lowest_form_eV": {"r²SCAN": 0.53}}, {"form": "C", "Ag": {"height_A": 0.0, "neighbours_A": {"Ru": [2.63, 2.75, 2.75, 2.83, 2.83, 2.89, 2.89, 2.91, 2.96, 2.97, 3.02, 3.02]}, "next_atom_beyond_those_A": 3.54, "Voronoi_volume_A3": 17.8, "from_the_nearest_Ru_site_A": 0.16, "Bader_charge_e": -0.05}, "emptiest_Ru_site_before_it_was_emptied": {"height_A": 0.0, "neighbours_A": {"Ru": [2.59, 2.67, 2.67, 2.67, 2.67, 2.7, 2.7, 2.93, 2.93, 2.93, 2.93, 2.94, 2.94]}, "next_atom_beyond_those_A": 3.74, "Voronoi_volume_A3": 14.8}, "nearest_atom_to_that_site_now_A": 2.49, "Ag_to_that_A": 2.54, "over_the_lowest_form_eV": {"r²SCAN": 1.17}}, {"form": "D", "Ag": {"height_A": 0.04, "neighbours_A": {"Ru": [2.6, 2.73, 2.74, 2.75, 2.75, 2.77, 2.78, 2.88, 2.88, 2.96, 2.96, 3.01]}, "next_atom_beyond_those_A": 3.74, "Voronoi_volume_A3": 16.0, "from_the_nearest_Ru_site_A": 0.04, "Bader_charge_e": -0.1}, "emptiest_Ru_site_before_it_was_emptied": {"height_A": 2.92, "neighbours_A": {"Ru": [2.6, 2.6, 2.63, 2.63, 2.63, 2.65, 2.65, 2.7, 2.7, 2.74, 2.74, 2.94]}, "next_atom_beyond_those_A": 3.77, "Voronoi_volume_A3": 13.6}, "nearest_atom_to_that_site_now_A": 2.55, "Ag_to_that_A": 2.9, "over_the_lowest_form_eV": {"r²SCAN": 1.37}}, {"form": "E", "Ag": {"height_A": 2.88, "neighbours_A": {"Ru": [2.63, 2.63, 2.69, 2.69, 2.69, 2.74, 2.74, 2.74, 2.74, 2.79, 2.79]}, "next_atom_beyond_those_A": 3.77, "Voronoi_volume_A3": 15.3, "from_the_nearest_Ru_site_A": 0.06, "Bader_charge_e": -0.13}, "emptiest_Ru_site_before_it_was_emptied": {"height_A": 0.0, "neighbours_A": {"Ru": [2.59, 2.67, 2.67, 2.67, 2.67, 2.7, 2.7, 2.93, 2.93, 2.93, 2.93, 2.94, 2.94]}, "next_atom_beyond_those_A": 3.74, "Voronoi_volume_A3": 14.8}, "nearest_atom_to_that_site_now_A": 2.5, "Ag_to_that_A": 2.89, "over_the_lowest_form_eV": {"r²SCAN": 1.84}}], "lowest_form_over_the_lowest_state_of_Ag_here_eV": {"r²SCAN": 1.02, "PBEsol": 1.19, "RPBE": 0.98}, "main_hops": [{"hop": 1, "between_forms": ["C", "C"], "atoms_that_move_A": [["Ag", 2.38]], "Ag_at_the_top": {"height_A": 0.0, "neighbours_A": {"Ru": [2.61, 2.61, 2.65, 2.65, 2.78, 2.78]}, "next_atom_beyond_those_A": 3.25, "Voronoi_volume_A3": 19.5, "Bader_charge_e": 0.02}, "top_over_its_two_ends_eV": {"r²SCAN": [0.58, 0.58]}, "top_over_the_lowest_form_eV": {"r²SCAN": 1.75}}, {"hop": 2, "between_forms": ["C", "B"], "atoms_that_move_A": [["Ru", 2.36]], "Ru_at_the_top": {"height_A": 0.0, "neighbours_A": {"Ru": [2.44, 2.44, 2.49, 2.49]}, "next_atom_beyond_those_A": 2.77, "Voronoi_volume_A3": 17.4, "Bader_charge_e": 0.06, "moment_muB": 0.5}, "top_over_its_two_ends_eV": {"r²SCAN": [1.48, 2.12]}, "top_over_the_lowest_form_eV": {"r²SCAN": 2.66}}, {"hop": 3, "between_forms": ["E", "one that isn't listed"], "atoms_that_move_A": [["Ru", 2.37]], "Ru_at_the_top": {"height_A": 0.0, "neighbours_A": {"Ru": [2.44, 2.44, 2.45, 2.46]}, "next_atom_beyond_those_A": 2.91, "Voronoi_volume_A3": 17.5, "Bader_charge_e": 0.08, "moment_muB": 0.68}, "top_over_the_lowest_form_eV": {"r²SCAN": 3.25}}, {"hop": 4, "between_forms": ["D", "E"], "atoms_that_move_A": [["Ag", 2.85]], "Ag_at_the_top": {"height_A": 1.7, "neighbours_A": {"Ru": [2.5, 2.5, 2.5, 2.5]}, "next_atom_beyond_those_A": 2.93, "Voronoi_volume_A3": 18.1, "Bader_charge_e": -0.04}, "top_over_its_two_ends_eV": {"r²SCAN": [1.96, 1.49]}, "top_over_the_lowest_form_eV": {"r²SCAN": 3.33}}], "lowest_route_along_[1-210]": {"hops_in_a_repeat": 7, "repeat_A": {"[1-210]": 2.7, "[10-1-1]": 0.0}, "highest_hop": 2, "migration_barrier_eV": {"r²SCAN": 2.66, "PBEsol": 2.79, "RPBE": 2.43}}, "lowest_route_along_[10-1-1]": {"hops_in_a_repeat": 16, "repeat_A": {"[1-210]": 0.0, "[10-1-1]": 6.33}, "highest_hop": 4, "migration_barrier_eV": {"r²SCAN": 3.33, "PBEsol": 3.52, "RPBE": 3.08}}}, {"defect": "Ag as an interstitial, or on a site beside an interstitial Ru atom", "not_calculated": "The learned potential put this defect's forms, and any routes that it found, over 1 eV above another's."}], "result": {"in the perfect crystal": {"carried_in_r²SCAN_by": "Ag in place of Ru, with one Ru vacancy", "activation_energy_eV": {"r²SCAN": 4.79, "PBEsol": 5.11, "RPBE": 4.45}}, "along [1-210]": {"carried_in_r²SCAN_by": "Ag in place of Ru, with one Ru vacancy", "activation_energy_eV": {"r²SCAN": 3.68, "PBEsol": 3.97, "RPBE": 3.42}}, "along [10-1-1]": {"carried_in_r²SCAN_by": "Ag in place of Ru, with one Ru vacancy", "activation_energy_eV": {"r²SCAN": 4.35, "PBEsol": 4.71, "RPBE": 4.07}}, "easiest_top_over_the_lowest_state_in_the_perfect_crystal_eV": {"r²SCAN": 3.04, "PBEsol": 3.37, "RPBE": 2.8}, "easiest_direction_less_the_perfect_crystal_eV": {"r²SCAN": -1.12, "PBEsol": -1.13, "RPBE": -1.03}, "with_the_segregation_energy_counted": {"about": "That difference plus the segregation energy is the change in the activation energy of the flux of Ag, while it's dilute and in equilibrium with the perfect crystal. A strongly bound one soon fills its sites, and then gains less.", "easiest_direction_less_the_perfect_crystal_eV": {"r²SCAN": -1.75, "PBEsol": -1.73, "RPBE": -1.65}, "agreement": "The methods agree on the sign. In r²SCAN, PBEsol and RPBE that flux has a lower activation energy along the boundary. They span 0.10 eV, or 6% of the largest."}, "log10_rates": {"about": "The common logarithm of (kT/h) exp(−E/kT), per second, with that activation energy as E. The prefactor is assumed, and entropies and correlation are left out, so it may be off by a few powers of ten.", "at_100_C": {"easiest direction": {"r²SCAN": -36.8, "PBEsol": -40.7, "RPBE": -33.3, "spread": 7.4}, "perfect crystal": {"r²SCAN": -51.8, "PBEsol": -56.1, "RPBE": -47.2, "spread": 8.9}}, "at_400_C": {"easiest direction": {"r²SCAN": -14.4, "PBEsol": -16.6, "RPBE": -12.5, "spread": 4.1}, "perfect crystal": {"r²SCAN": -22.7, "PBEsol": -25.1, "RPBE": -20.2, "spread": 4.9}}}}, "structures": {"of": "Ag in place of Ru, with one Ru vacancy, at the boundary, relaxed in r²SCAN", "cell_A": [[5.4082, 6.3328, 0.0], [-5.4082, 6.3328, 0.0], [0.0, 0.0, 25.3881]], "boundary_at_z_A": 12.69, "symbols": "Ru Ru Ru Ru Ru Ru Ru Ru Ru Ru Ru Ru Ru Ru Ru Ru Ru Ru Ru Ru Ru Ru Ru Ru Ru Ru Ru Ru Ru Ru Ru Ru Ru Ru Ru Ru Ru Ru Ru Ru Ru Ru Ru Ru Ru Ru Ru Ru Ru Ru Ru Ru Ru Ru Ru Ru Ru Ru Ru Ru Ru Ru Ru Ru Ru Ru Ru Ru Ru Ru Ru Ru Ru Ru Ru Ru Ru Ru Ru Ru Ru Ru Ru Ru Ru Ru Ru Ru Ru Ru Ru Ru Ru Ru Ru Ru Ru Ru Ru Ru Ru Ru Ru Ru Ru Ru Ru Ru Ru Ru Ru Ru Ru Ru Ru Ru Ru Ru Ru Ru Ru Ru Ru Ru Ru Ru Ag", "lowest_form_A": [[-2.7, 10.18, 0.0], [-2.7, 7.59, 0.0], [-1.35, 12.03, 1.31], [-1.35, 9.3, 1.95], [-1.35, 9.3, 23.44], [-1.35, 12.03, 24.08], [0.0, 3.85, 0.0], [0.0, 1.26, 0.0], [1.35, 5.7, 1.31], [1.35, 2.97, 1.95], [1.35, 2.97, 23.44], [1.35, 5.7, 24.08], [0.0, 10.18, 0.0], [0.0, 7.59, 0.0], [1.35, 12.03, 1.31], [1.35, 9.3, 1.95], [1.35, 9.3, 23.44], [1.35, 12.03, 24.08], [2.7, 10.18, 0.0], [2.7, 7.59, 0.0], [4.06, 12.03, 1.31], [4.06, 9.3, 1.95], [4.06, 9.3, 23.44], [4.06, 12.03, 24.08], [-2.7, 7.3, 2.93], [-2.7, 11.05, 3.46], [-1.35, 9.06, 4.54], [-1.35, 6.48, 5.03], [-2.7, 10.78, 6.1], [-2.7, 8.19, 6.64], [-1.35, 12.52, 7.68], [-1.35, 9.93, 8.2], [-2.7, 7.93, 9.29], [-2.7, 11.69, 9.76], [-1.4, 9.64, 10.79], [-1.37, 7.0, 11.39], [-1.37, 7.0, 14.0], [-1.4, 9.64, 14.6], [-2.7, 11.69, 15.62], [-2.7, 7.93, 16.1], [-1.35, 9.93, 17.19], [-1.35, 12.52, 17.71], [-2.7, 8.19, 18.75], [-2.7, 10.78, 19.28], [-1.35, 6.48, 20.35], [-1.35, 9.06, 20.85], [-2.7, 11.05, 21.93], [-2.7, 7.3, 22.45], [0.0, 0.97, 2.93], [0.0, 4.72, 3.45], [1.35, 2.73, 4.54], [1.35, 0.14, 5.03], [0.0, 4.46, 6.09], [0.0, 1.86, 6.64], [1.35, 6.18, 7.68], [1.35, 3.6, 8.2], [0.01, 1.6, 9.28], [0.0, 5.35, 9.83], [1.4, 3.31, 10.79], [1.38, 0.67, 11.39], [-0.02, 2.5, 12.69], [-0.03, 5.08, 12.69], [1.37, 0.66, 14.0], [1.4, 3.31, 14.6], [0.0, 5.35, 15.56], [0.01, 1.6, 16.11], [1.35, 3.6, 17.19], [1.35, 6.18, 17.71], [0.0, 1.86, 18.75], [0.0, 4.46, 19.3], [1.35, 0.14, 20.35], [1.35, 2.73, 20.84], [0.0, 4.72, 21.94], [0.0, 0.97, 22.46], [0.0, 7.3, 2.93], [0.0, 11.05, 3.45], [1.35, 9.07, 4.53], [1.35, 6.48, 5.03], [0.0, 10.8, 6.09], [0.0, 8.19, 6.64], [1.35, 12.52, 7.68], [1.35, 9.93, 8.17], [-0.01, 7.93, 9.28], [-0.0, 11.68, 9.83], [1.37, 9.7, 10.74], [1.35, 7.01, 11.35], [0.03, 8.83, 12.69], [0.04, 11.42, 12.69], [1.35, 7.01, 14.04], [1.37, 9.7, 14.65], [0.0, 11.69, 15.56], [-0.01, 7.93, 16.11], [1.35, 9.93, 17.22], [1.35, 12.52, 17.71], [0.0, 8.19, 18.75], [0.0, 10.8, 19.3], [1.35, 6.48, 20.36], [1.35, 9.07, 20.85], [0.0, 11.05, 21.94], [0.0, 7.3, 22.46], [2.7, 7.3, 2.93], [2.7, 11.05, 3.45], [4.06, 9.07, 4.53], [4.06, 6.48, 5.03], [2.7, 10.79, 6.09], [2.7, 8.19, 6.63], [4.06, 12.52, 7.68], [4.06, 9.93, 8.17], [2.71, 7.92, 9.25], [2.71, 11.69, 9.79], [4.04, 9.7, 10.74], [4.06, 7.01, 11.35], [2.71, 8.83, 12.69], [2.71, 11.46, 12.69], [4.06, 7.01, 14.04], [4.04, 9.7, 14.65], [2.71, 11.69, 15.6], [2.71, 7.92, 16.14], [4.06, 9.93, 17.22], [4.06, 12.52, 17.71], [2.71, 8.19, 18.76], [2.7, 10.79, 19.3], [4.06, 6.48, 20.36], [4.06, 9.07, 20.86], [2.7, 11.05, 21.94], [2.7, 7.3, 22.46], [-2.7, 11.22, 12.69]], "top_of_the_easiest_route_A": [[-2.7, 10.18, 0.0], [-2.7, 7.59, 0.0], [-1.35, 12.03, 1.31], [-1.35, 9.3, 1.95], [-1.35, 9.3, 23.44], [-1.35, 12.03, 24.08], [0.0, 3.85, 0.0], [0.0, 1.26, 0.0], [1.35, 5.7, 1.31], [1.35, 2.97, 1.95], [1.35, 2.97, 23.44], [1.35, 5.7, 24.08], [0.0, 10.18, 0.0], [0.0, 7.59, 0.0], [1.35, 12.03, 1.31], [1.35, 9.3, 1.95], [1.35, 9.3, 23.44], [1.35, 12.03, 24.08], [2.7, 10.18, 0.0], [2.7, 7.59, 0.0], [4.06, 12.03, 1.31], [4.06, 9.3, 1.95], [4.06, 9.3, 23.44], [4.06, 12.03, 24.08], [-2.7, 7.3, 2.92], [-2.7, 11.05, 3.44], [-1.35, 9.07, 4.52], [-1.35, 6.48, 5.01], [-2.7, 10.79, 6.07], [-2.7, 8.19, 6.62], [-1.35, 12.52, 7.65], [-1.35, 9.93, 8.15], [-2.7, 7.92, 9.25], [-2.7, 11.71, 9.77], [-1.36, 9.68, 10.72], [-1.31, 6.97, 11.36], [-2.71, 8.77, 12.69], [-1.31, 6.96, 14.03], [-1.35, 9.68, 14.67], [-2.7, 11.71, 15.62], [-2.7, 7.91, 16.14], [-1.35, 9.93, 17.24], [-1.35, 12.52, 17.74], [-2.7, 8.19, 18.77], [-2.7, 10.79, 19.32], [-1.35, 6.48, 20.37], [-1.35, 9.07, 20.86], [-2.7, 11.05, 21.95], [-2.7, 7.3, 22.47], [0.0, 0.97, 2.92], [0.0, 4.72, 3.44], [1.35, 2.73, 4.53], [1.35, 0.15, 5.01], [0.0, 4.46, 6.06], [0.0, 1.86, 6.62], [1.35, 6.18, 7.66], [1.36, 3.59, 8.14], [0.01, 1.59, 9.27], [0.02, 5.35, 9.76], [1.36, 3.31, 10.69], [1.35, 0.65, 11.38], [-0.1, 3.56, 12.69], [1.35, 0.64, 14.01], [1.36, 3.31, 14.7], [0.02, 5.35, 15.63], [0.01, 1.59, 16.12], [1.36, 3.59, 17.25], [1.36, 6.18, 17.73], [0.0, 1.86, 18.77], [0.0, 4.46, 19.33], [1.35, 0.15, 20.37], [1.35, 2.73, 20.86], [0.0, 4.72, 21.95], [0.0, 0.97, 22.47], [0.0, 7.3, 2.91], [0.0, 11.06, 3.44], [1.35, 9.07, 4.52], [1.35, 6.48, 5.01], [0.0, 10.79, 6.07], [0.0, 8.19, 6.62], [1.35, 12.51, 7.66], [1.36, 9.93, 8.15], [-0.01, 7.93, 9.23], [-0.0, 11.68, 9.78], [1.34, 9.69, 10.74], [1.32, 7.09, 11.29], [-0.03, 8.84, 12.69], [0.07, 11.42, 12.69], [1.32, 7.09, 14.1], [1.34, 9.69, 14.65], [-0.0, 11.68, 15.61], [-0.01, 7.93, 16.16], [1.35, 9.93, 17.24], [1.35, 12.51, 17.73], [0.0, 8.19, 18.77], [0.0, 10.79, 19.32], [1.35, 6.48, 20.37], [1.35, 9.07, 20.87], [0.0, 11.06, 21.95], [-0.0, 7.3, 22.47], [2.7, 7.3, 2.92], [2.7, 11.06, 3.44], [4.06, 9.07, 4.52], [4.06, 6.48, 5.01], [2.7, 10.79, 6.06], [2.7, 8.19, 6.61], [4.06, 12.51, 7.66], [4.06, 9.92, 8.11], [2.71, 7.92, 9.23], [2.69, 11.69, 9.8], [4.02, 9.68, 10.64], [4.1, 7.05, 11.36], [2.75, 8.85, 12.69], [2.79, 11.42, 12.69], [4.1, 7.05, 14.03], [4.02, 9.68, 14.75], [2.69, 11.69, 15.59], [2.71, 7.92, 16.15], [4.06, 9.92, 17.27], [4.06, 12.51, 17.73], [2.7, 8.19, 18.78], [2.7, 10.79, 19.32], [4.06, 6.48, 20.37], [4.06, 9.07, 20.86], [2.7, 11.05, 21.95], [2.7, 7.3, 22.47], [-2.86, 11.4, 12.69]]}, "run_times": ["search for forms and paths on the learned potential PET-MAD, 15 runs (95 to 128 atoms): 2 to 2,377 s each on 8 vCPUs (AMD EPYC, Intel Xeon).", "search for forms and paths on the learned potential PET-MAD, 2 runs (127 to 129 atoms): 1,192 to 4,941 s each on 16 vCPUs (Intel Xeon).", "force constants on the learned potential PET-MAD, from which DFT's optimiser starts, 11 runs (127 to 128 atoms): 31 to 196 s each on 8 vCPUs (AMD EPYC, Intel Xeon).", "r²SCAN relaxations of forms, paths and saddles in the DFT code, 14 runs (127 to 128 atoms): 12 to 107 s each on one H100.", "r²SCAN single point, with a search for lower electronic states, in the DFT code, 10 runs (127 to 128 atoms): 41 to 67 s each on one H100.", "PBEsol stresses of the perfect crystal, for its lattice, in the DFT code (2 atoms): 13 s on 16 vCPUs (AMD EPYC).", "PBEsol single point, with a search for lower electronic states, in the DFT code, 4 runs (127 to 128 atoms): 20 to 24 s each on one H100.", "RPBE stresses of the perfect crystal, for its lattice, in the DFT code (2 atoms): 13 s on 16 vCPUs (AMD EPYC).", "RPBE single point, with a search for lower electronic states, in the DFT code, 4 runs (127 to 128 atoms): 21 to 30 s each on one H100.", "r²SCAN single point, with a search for lower electronic states, in the DFT code (128 atoms): 682 s on 16 vCPUs (AMD EPYC).", "PBEsol single point, with a search for lower electronic states, in the DFT code (128 atoms): 284 s on 16 vCPUs (AMD EPYC).", "RPBE single point, with a search for lower electronic states, in the DFT code (128 atoms): 331 s on 16 vCPUs (AMD EPYC).", "r²SCAN relaxations of forms, paths and saddles in the DFT code, 7 runs (95 to 96 atoms): 186 to 672 s each on 8 vCPUs (AMD EPYC 9755).", "r²SCAN single point, with a search for lower electronic states, in the DFT code, 8 runs (95 to 96 atoms): 676 to 1,544 s each on 8 vCPUs (AMD EPYC, AMD EPYC 9755, Intel Xeon).", "PBEsol single point, with a search for lower electronic states, in the DFT code, 5 runs (95 to 96 atoms): 238 to 544 s each on 8 vCPUs (AMD EPYC, AMD EPYC 9755).", "RPBE single point, with a search for lower electronic states, in the DFT code, 5 runs (95 to 96 atoms): 251 to 894 s each on 8 vCPUs (AMD EPYC, AMD EPYC 9755, Intel Xeon)."]}